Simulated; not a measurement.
{"material": "P-3m1 SnSe₂(0001) on R3m InSe(0001)", "family": "junctions of semiconductors and insulators", "design": {"substrate": "InSe R3m", "film": "SnSe2", "fit": 1}, "method": "One abrupt interface between two stoichiometric slabs in vacuum, at 0 K, with the film strained to the substrate. Indices are on the axes of each space group's standard setting. Each crystal was relaxed beforehand in r²SCAN+rVV10 in VASP. The learned potential PET-MAD ranked its faces and endings, and with D3 chose the arrangement, and but for magnetic metals and some other magnets set the film's thinning and inner displacements and each slab's far face, which DFT holds as they are. r²SCAN+rVV10 in our DFT code (PAW, 480 eV, dipole correction) relaxed up to 6 Å on each side of the interface, and the same atoms of each slab alone, for up to three pairs of endings. The values are those of the pair with the highest work of separation less the cost of its two cuts, which is the potential's less what the bare slabs gain in DFT. Band edges are those of the unstrained bulk crystals in HSE06, plus any spin–orbit shift from r²SCAN in VASP, lined up by the atoms' potentials in each slab's middle, and followed to the interface along any field there.", "check_against_measurements": {"summary": "The valence offsets were compared with published measurements on 103 pairs, whatever face was measured, and the conduction offsets on 40, many of them derived from measured gaps. They were 0.91 and 0.93 eV off (root mean square). Half of the valence offsets were within 0.38 eV, but 19 missed by over 1 eV, and the worst by 3.9 eV. Sorted afterwards, those with a face that is said to be made neutral by a partly filled plane, or with a warning of a field, did no better than predicting no change, and those with a gap of over 6 eV were about 1.2 eV off. The work and the dipole are unchecked. About a fifth of the library was added after this comparison: most of its magnets, ordered alloys and semimetals, every crystal of over 24 atoms, and those with Pr, Nd or a noble gas.", "properties": {"valence offset": {"bar": "missed, with a mean error in a change of 0.92 eV, against a bar of 0.35 and 1.76 for predicting no change", "least_change_taken_as_resolved": "0.95 eV"}, "conduction offset": {"bar": "missed, with a mean error in a change of 0.70 eV, against a bar of 0.35 and 1.42 for predicting no change", "least_change_taken_as_resolved": "0.95 eV"}}}, "known_limit": "Our DFT code often warns that a k-mesh, which is shifted off Γ, lacks the crystal's symmetry. For 107 bulk crystals with that warning, the HSE06 gaps were within 0.1 eV of VASP's. Its effect on the slabs is untested.", "warnings": ["Nothing tests how far the two crystals would react in time, or whether this interface could be grown. Other faces, endings or oxygen contents can give very different values."], "substrate": {"formula": "InSe", "space_group": "R3m", "lattice_lengths_A": [4.022, 4.022, 25.297], "face": "(0001)", "cells_in_the_ending": 1, "outer_planes_before_relaxing": "Se, In at 1.3 Å", "on_the_relaxed_bare_face": "each element's outermost atom lies at a depth of 0.0 Å for Se and 1.3 Å for In", "hse06_gap_eV": 1.12, "r2scan_rvv10_gap_without_spin_orbit_coupling_eV": 0.8, "spin_orbit_coupling_included": true, "bare_ionisation_energy_eV": 5.68, "bare_electron_affinity_eV": 4.56}, "film": {"formula": "SnSe2", "space_group": "P-3m1", "lattice_lengths_A": [3.835, 3.835, 6.22], "face": "(0001)", "cells_in_the_ending": 1, "outer_planes_before_relaxing": "Se, Sn at 1.6 Å", "on_the_relaxed_bare_face": "each element's outermost atom lies at a depth of 0.0 Å for Se and 1.5 Å for Sn", "note": "The lattice lengths are the unstrained crystal's, and the bare levels the strained film's.", "hse06_gap_eV": 1.27, "r2scan_rvv10_gap_without_spin_orbit_coupling_eV": 0.89, "spin_orbit_coupling_included": true, "bare_ionisation_energy_eV": 6.61, "bare_electron_affinity_eV": 5.34}, "fit": "1 cell of SnSe₂(0001) on 1 of InSe(0001), with [2-1-10] along [1-210], in 14.0 Å² and 24 atoms; the film is strained by +4.9% and +4.9% in the plane and −5.2% along its normal", "values": {"valence_offset_eV": -0.82, "conduction_offset_eV": -0.68, "work_of_separation_J_per_m2": 0.27, "shortest_distance_across_A": 3.83, "interface_dipole_eV": 0.11, "alignment": "staggered (type II), with the lower conduction edge in SnSe₂ and the higher valence edge in InSe"}, "standard_errors": {}, "definitions": {"valence_offset_eV": "The film's valence edge less the substrate's.", "conduction_offset_eV": "The film's conduction edge less the substrate's.", "work_of_separation_J_per_m2": "The energy to part the interface into two relaxed slabs, with the film still strained.", "shortest_distance_across_A": "The shortest distance between an atom of the substrate and one of the film.", "interface_dipole_eV": "How far joining raises the film's levels against the substrate's, from where a common vacuum level puts them."}, "search": ["the learned potential PET-MAD, with D3's dispersion, relaxed 32 placings, and has a work of separation of 0.31 J/m² for this one", "InSe ends, before relaxing and in one cell of its face, in Se, In at 1.3 Å", "SnSe₂ ends, before relaxing and in one cell of its face, in Se, Sn at 1.6 Å"], "other_endings": [], "bonding": "shortest distance across 3.83 Å (Se–Se, the film's atom first); contacts within 1.17 times their covalent radii and 0.7 Å of both atoms' shortest: none", "structure": {"cell_A": [[4.022, 0.0, 0.0], [-2.011, 3.483, 0.0], [0.0, 0.0, 60.48]], "symbols": "Se In In Se Se In In Se Se In In Se Se Sn Se Se Sn Se Se Sn Se Se Sn Se", "substrate_atoms": 12, "positions_from_the_learned_potential_A": [[0.0, 0.01, 7.3], [0.0, 2.33, 8.57], [-0.0, 2.32, 11.37], [4.02, 0.0, 12.64], [-0.0, 2.32, 15.74], [2.01, 1.16, 17.01], [2.01, 1.16, 19.8], [0.0, 2.32, 21.07], [2.01, 1.16, 24.17], [-0.0, 0.0, 25.45], [2.01, 3.48, 28.24], [2.01, 1.15, 29.49], [-0.01, 2.35, 53.18], [2.0, 1.18, 51.68], [-0.01, 0.03, 50.17], [-0.02, 2.33, 47.32], [1.99, 1.17, 45.8], [4.0, 0.01, 44.29], [-0.02, 2.33, 41.42], [1.99, 1.17, 39.91], [4.0, 0.01, 38.4], [-0.02, 2.33, 35.56], [1.99, 1.17, 34.06], [4.0, 0.01, 32.54]], "relaxed_positions_A": [[0.0, 0.01, 7.3], [0.0, 2.33, 8.57], [0.0, 2.32, 11.37], [4.02, 0.0, 12.64], [0.0, 2.32, 15.74], [2.01, 1.16, 17.01], [2.01, 1.16, 19.8], [0.0, 2.32, 21.07], [2.01, 1.16, 24.17], [-0.0, 0.0, 25.44], [2.01, 3.48, 28.23], [2.01, 1.16, 29.49], [-0.01, 2.35, 53.17], [2.01, 1.18, 51.67], [-0.0, 0.02, 50.16], [-0.02, 2.33, 47.31], [1.99, 1.17, 45.8], [4.0, 0.01, 44.28], [-0.02, 2.33, 41.41], [1.99, 1.17, 39.9], [4.0, 0.01, 38.39], [-0.02, 2.33, 35.57], [2.0, 1.17, 34.06], [4.01, 0.01, 32.55]], "largest_force_eV_per_A": 0.013}, "run_times": ["structure search with the learned potential PET-MAD and D3 (24 atoms): 60 s on 16 vCPUs (Intel Xeon).", "r²SCAN+rVV10 potentials and edges of a bulk crystal in our DFT code, 2 runs (3 to 4 atoms): 5 to 8 s each on 16 vCPUs (Intel Xeon).", "HSE06 band edges of a bulk crystal in our DFT code, 2 runs (3 to 4 atoms): 6 to 13 s each on 16 vCPUs (AMD EPYC).", "r²SCAN+rVV10 relaxation of a slab in our DFT code, 3 runs (12 to 24 atoms): 14 to 71 s each on 16 vCPUs (AMD EPYC, Intel Xeon).", "r²SCAN+rVV10 single point of a slab in our DFT code, 3 runs (12 to 24 atoms): 10 to 25 s each on 16 vCPUs (AMD EPYC, Intel Xeon)."]}